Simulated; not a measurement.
{"material": "R-3m YOF(0001) on P2₁/m ZrS₃(001)", "family": "junctions of semiconductors and insulators", "design": {"substrate": "ZrS3", "film": "YOF", "fit": 1}, "method": "One abrupt interface between two stoichiometric slabs in vacuum, at 0 K, with the film strained to the substrate. Indices are on the axes of each space group's standard setting. Each crystal was relaxed beforehand in r²SCAN+rVV10 in VASP. The learned potential PET-MAD ranked its faces and endings, and with D3 chose the arrangement, and but for magnetic metals and some other magnets set the film's thinning and inner displacements and each slab's far face, which DFT holds as they are. r²SCAN+rVV10 in our DFT code (PAW, 480 eV, dipole correction) relaxed up to 6 Å on each side of the interface, and the same atoms of each slab alone, for up to three pairs of endings. The values are those of the pair with the highest work of separation less the cost of its two cuts, which is the potential's less what the bare slabs gain in DFT. Band edges are those of the unstrained bulk crystals in HSE06, plus any spin–orbit shift from r²SCAN in VASP, lined up by the atoms' potentials in each slab's middle, and followed to the interface along any field there.", "check_against_measurements": {"summary": "The valence offsets were compared with published measurements on 103 pairs, whatever face was measured, and the conduction offsets on 40, many of them derived from measured gaps. They were 0.91 and 0.93 eV off (root mean square). Half of the valence offsets were within 0.38 eV, but 19 missed by over 1 eV, and the worst by 3.9 eV. Sorted afterwards, those with a face that is said to be made neutral by a partly filled plane, or with a warning of a field, did no better than predicting no change, and those with a gap of over 6 eV were about 1.2 eV off. The work and the dipole are unchecked. About a fifth of the library was added after this comparison: most of its magnets, ordered alloys and semimetals, every crystal of over 24 atoms, and those with Pr, Nd or a noble gas.", "properties": {"valence offset": {"bar": "missed, with a mean error in a change of 0.92 eV, against a bar of 0.35 and 1.76 for predicting no change", "least_change_taken_as_resolved": "0.95 eV"}, "conduction offset": {"bar": "missed, with a mean error in a change of 0.70 eV, against a bar of 0.35 and 1.42 for predicting no change", "least_change_taken_as_resolved": "0.95 eV"}}}, "known_limit": "Our DFT code often warns that a k-mesh, which is shifted off Γ, lacks the crystal's symmetry. For 107 bulk crystals with that warning, the HSE06 gaps were within 0.1 eV of VASP's. Its effect on the slabs is untested.", "warnings": ["Nothing tests how far the two crystals would react in time, or whether this interface could be grown. Other faces, endings or oxygen contents can give very different values."], "substrate": {"formula": "ZrS3", "space_group": "P2_1/m", "lattice_lengths_A": [5.143, 3.637, 9.022], "face": "(001)", "cells_in_the_ending": 1, "outer_planes_before_relaxing": "S₂, Zr at 1.6 Å, S at 2.5 Å", "on_the_relaxed_bare_face": "each element's outermost atom lies at a depth of 0.0 Å for S and 1.6 Å for Zr", "hse06_gap_eV": 1.97, "r2scan_rvv10_gap_without_spin_orbit_coupling_eV": 1.43, "spin_orbit_coupling_included": true, "bare_ionisation_energy_eV": 6.6, "bare_electron_affinity_eV": 4.64}, "film": {"formula": "YOF", "space_group": "R-3m", "lattice_lengths_A": [3.786, 3.786, 18.832], "face": "(0001)", "cells_in_the_ending": 1, "outer_planes_before_relaxing": "F, Y at 1.0 Å, O at 1.6 Å", "on_the_relaxed_bare_face": "each element's outermost atom lies at a depth of 0.0 Å for F, 1.1 Å for Y and 1.6 Å for O", "note": "The lattice lengths are the unstrained crystal's, and the bare levels the strained film's.", "hse06_gap_eV": 6.66, "r2scan_rvv10_gap_without_spin_orbit_coupling_eV": 5.47, "spin_orbit_coupling_included": true, "bare_ionisation_energy_eV": 7.62, "bare_electron_affinity_eV": 0.96}, "fit": "6 cells of YOF(0001) on 4 of ZrS₃(001), with [1-210] along [010], in 74.8 Å² and 204 atoms; the film is strained by +4.6% and −3.9% in the plane and +0.0% along its normal", "values": {"valence_offset_eV": -0.98, "conduction_offset_eV": 3.72, "work_of_separation_J_per_m2": 0.25, "shortest_distance_across_A": 2.93, "interface_dipole_eV": 0.04, "alignment": "straddling (type I), with the lower conduction edge in ZrS₃ and the higher valence edge in ZrS₃"}, "standard_errors": {}, "definitions": {"valence_offset_eV": "The film's valence edge less the substrate's.", "conduction_offset_eV": "The film's conduction edge less the substrate's.", "work_of_separation_J_per_m2": "The energy to part the interface into two relaxed slabs, with the film still strained.", "shortest_distance_across_A": "The shortest distance between an atom of the substrate and one of the film.", "interface_dipole_eV": "How far joining raises the film's levels against the substrate's, from where a common vacuum level puts them."}, "search": ["the learned potential PET-MAD, with D3's dispersion, relaxed 32 placings, and has a work of separation of 0.29 J/m² for this one", "ZrS₃ ends, before relaxing and in one cell of its face, in S₂, Zr at 1.6 Å, S at 2.5 Å", "YOF ends, before relaxing and in one cell of its face, in F, Y at 1.0 Å, O at 1.6 Å"], "other_endings": [], "bonding": "shortest distance across 2.93 Å (F–S, the film's atom first); contacts within 1.17 times their covalent radii and 0.7 Å of both atoms' shortest: none", "structure": {"cell_A": [[3.637, 0.0, 0.0], [0.0, 20.572, 0.0], [0.0, 0.0, 57.6]], "symbols": "S S Zr S S Zr S S S S Zr S S Zr S S S S Zr S S Zr S S S S Zr S S Zr S S S S Zr S S Zr S S S S Zr S S Zr S S S S Zr S S Zr S S S S Zr S S Zr S S S S Zr S S Zr S S S S Zr S S Zr S S S S Zr S S Zr S S S S Zr S S Zr S S F Y O O Y F F Y O O Y F F Y O O Y F F Y O O Y F F Y O O Y F F Y O O Y F F Y O O Y F F Y O O Y F F Y O O Y F F Y O O Y F F Y O O Y F F Y O O Y F F Y O O Y F F Y O O Y F F Y O O Y F F Y O O Y F F Y O O Y F F Y O O Y F", "substrate_atoms": 96, "positions_from_the_learned_potential_A": [[0.91, 5.06, 6.75], [0.9, 1.98, 6.76], [2.73, 0.95, 8.32], [2.73, 3.52, 9.24], [0.91, 0.94, 10.19], [0.91, 3.52, 11.1], [2.73, 2.47, 12.66], [2.73, 4.54, 12.68], [0.91, 1.09, 15.7], [0.91, 3.15, 15.72], [2.73, 2.11, 17.28], [2.73, 4.68, 18.18], [0.91, 2.11, 19.15], [0.91, 4.68, 20.05], [2.73, 3.64, 21.61], [2.73, 0.56, 21.63], [0.91, 2.25, 24.65], [0.91, 4.31, 24.67], [2.73, 3.27, 26.23], [2.74, 0.7, 27.13], [0.91, 3.28, 28.08], [0.93, 0.71, 29.0], [2.68, 4.78, 30.49], [2.78, 1.77, 30.53], [0.91, 10.2, 6.75], [0.9, 7.12, 6.76], [2.73, 6.09, 8.32], [2.73, 8.66, 9.24], [0.91, 6.08, 10.19], [0.91, 8.66, 11.1], [2.73, 7.62, 12.66], [2.73, 9.68, 12.68], [0.91, 6.23, 15.7], [0.91, 8.29, 15.72], [2.73, 7.25, 17.28], [2.73, 9.82, 18.18], [0.91, 7.25, 19.15], [0.91, 9.82, 20.05], [2.73, 8.78, 21.61], [2.73, 5.7, 21.63], [0.91, 7.39, 24.65], [0.91, 9.46, 24.67], [2.73, 8.42, 26.23], [2.71, 5.85, 27.13], [0.91, 8.42, 28.1], [0.89, 5.85, 28.99], [2.75, 10.0, 30.62], [2.7, 6.84, 30.61], [0.91, 15.34, 6.75], [0.9, 12.26, 6.76], [2.73, 11.23, 8.32], [2.73, 13.8, 9.24], [0.91, 11.23, 10.19], [0.91, 13.8, 11.1], [2.73, 12.76, 12.66], [2.73, 14.82, 12.68], [0.91, 11.37, 15.7], [0.91, 13.43, 15.72], [2.73, 12.39, 17.28], [2.73, 14.97, 18.18], [0.91, 12.39, 19.15], [0.91, 14.97, 20.05], [2.73, 13.93, 21.61], [2.73, 10.85, 21.63], [0.91, 12.54, 24.65], [0.91, 14.6, 24.67], [2.73, 13.56, 26.23], [2.72, 10.98, 27.13], [0.91, 13.56, 28.08], [0.9, 10.99, 28.99], [2.77, 15.07, 30.53], [2.68, 12.06, 30.48], [0.91, 20.49, 6.75], [0.9, 17.41, 6.76], [2.73, 16.38, 8.32], [2.73, 18.95, 9.24], [0.91, 16.37, 10.19], [0.91, 18.94, 11.1], [2.73, 17.9, 12.66], [2.73, 19.97, 12.68], [0.91, 16.51, 15.7], [0.91, 18.58, 15.72], [2.73, 17.54, 17.28], [2.73, 20.11, 18.18], [0.91, 17.54, 19.15], [0.91, 20.11, 20.05], [2.73, 19.07, 21.61], [2.73, 15.99, 21.63], [0.91, 17.68, 24.65], [0.91, 19.74, 24.67], [2.73, 18.7, 26.23], [2.75, 16.13, 27.14], [0.92, 18.7, 28.1], [0.94, 16.13, 29.01], [2.71, 20.27, 30.59], [2.76, 17.13, 30.62], [1.51, 19.66, 50.85], [3.33, 18.65, 49.76], [3.33, 0.29, 49.2], [3.33, 18.68, 47.51], [1.51, 17.49, 46.96], [1.51, 19.83, 45.89], [1.51, 17.58, 44.54], [1.51, 19.87, 43.49], [3.33, 18.68, 42.93], [1.51, 19.87, 41.22], [3.32, 18.69, 40.66], [3.32, 0.41, 39.61], [3.32, 18.78, 38.24], [1.5, 17.69, 37.18], [1.5, 19.92, 36.62], [1.51, 17.73, 34.93], [1.51, 19.95, 34.37], [3.34, 18.91, 33.33], [3.33, 16.23, 50.85], [1.51, 15.22, 49.76], [1.51, 17.44, 49.2], [1.51, 15.25, 47.51], [3.33, 14.06, 46.96], [3.32, 16.41, 45.89], [3.33, 14.15, 44.54], [3.32, 16.44, 43.49], [1.51, 15.25, 42.93], [3.32, 16.44, 41.22], [1.51, 15.26, 40.66], [1.51, 17.55, 39.61], [1.51, 15.35, 38.24], [3.32, 14.26, 37.18], [3.32, 16.5, 36.62], [3.32, 14.31, 34.93], [3.32, 16.53, 34.36], [1.49, 15.5, 33.3], [1.51, 12.8, 50.85], [3.33, 11.8, 49.76], [3.33, 14.01, 49.2], [3.33, 11.82, 47.51], [1.51, 10.63, 46.96], [1.51, 12.98, 45.89], [1.51, 10.72, 44.54], [1.51, 13.01, 43.49], [3.33, 11.82, 42.93], [1.51, 13.02, 41.22], [3.32, 11.83, 40.66], [3.32, 14.12, 39.61], [3.33, 11.92, 38.24], [1.51, 10.83, 37.17], [1.51, 13.06, 36.61], [1.51, 10.86, 34.92], [1.51, 13.1, 34.37], [3.35, 12.08, 33.32], [3.33, 9.38, 50.85], [1.51, 8.37, 49.76], [1.51, 10.58, 49.2], [1.51, 8.39, 47.51], [3.33, 7.2, 46.96], [3.32, 9.55, 45.89], [3.33, 7.29, 44.54], [3.32, 9.58, 43.49], [1.51, 8.39, 42.93], [3.32, 9.59, 41.22], [1.51, 8.4, 40.66], [1.51, 10.69, 39.61], [1.51, 8.49, 38.24], [3.32, 7.4, 37.18], [3.33, 9.64, 36.62], [3.33, 7.45, 34.94], [3.32, 9.66, 34.36], [1.49, 8.61, 33.3], [1.51, 5.95, 50.85], [3.33, 4.94, 49.76], [3.33, 7.15, 49.2], [3.33, 4.97, 47.51], [1.51, 3.77, 46.96], [1.51, 6.12, 45.89], [1.51, 3.86, 44.54], [1.51, 6.15, 43.49], [3.33, 4.97, 42.93], [1.51, 6.16, 41.22], [3.32, 4.97, 40.66], [3.32, 7.26, 39.61], [3.33, 5.07, 38.24], [1.51, 3.97, 37.18], [1.51, 6.21, 36.62], [1.51, 4.01, 34.93], [1.51, 6.25, 34.37], [3.35, 5.21, 33.34], [3.33, 2.52, 50.85], [1.51, 1.51, 49.76], [1.51, 3.72, 49.2], [1.51, 1.54, 47.51], [3.33, 0.35, 46.96], [3.32, 2.69, 45.89], [3.33, 0.43, 44.54], [3.32, 2.72, 43.49], [1.51, 1.54, 42.93], [3.32, 2.73, 41.22], [1.51, 1.54, 40.66], [1.51, 3.83, 39.61], [1.51, 1.64, 38.24], [3.32, 0.54, 37.18], [3.33, 2.78, 36.62], [3.32, 0.59, 34.93], [3.32, 2.81, 34.36], [1.49, 1.77, 33.3]], "relaxed_positions_A": [[0.91, 5.06, 6.75], [0.9, 1.98, 6.76], [2.73, 0.95, 8.32], [2.73, 3.52, 9.24], [0.91, 0.94, 10.19], [0.91, 3.52, 11.1], [2.73, 2.47, 12.66], [2.73, 4.54, 12.68], [0.91, 1.09, 15.7], [0.91, 3.15, 15.72], [2.73, 2.11, 17.28], [2.73, 4.68, 18.18], [0.91, 2.11, 19.15], [0.91, 4.68, 20.05], [2.73, 3.64, 21.61], [2.73, 0.56, 21.63], [0.91, 2.25, 24.65], [0.91, 4.31, 24.67], [2.73, 3.27, 26.23], [2.74, 0.7, 27.12], [0.91, 3.28, 28.09], [0.92, 0.71, 28.99], [2.68, 4.79, 30.5], [2.77, 1.76, 30.53], [0.91, 10.2, 6.75], [0.9, 7.12, 6.76], [2.73, 6.09, 8.32], [2.73, 8.66, 9.24], [0.91, 6.08, 10.19], [0.91, 8.66, 11.1], [2.73, 7.62, 12.66], [2.73, 9.68, 12.68], [0.91, 6.23, 15.7], [0.91, 8.29, 15.72], [2.73, 7.25, 17.28], [2.73, 9.82, 18.18], [0.91, 7.25, 19.15], [0.91, 9.82, 20.05], [2.73, 8.78, 21.61], [2.73, 5.7, 21.63], [0.91, 7.39, 24.65], [0.91, 9.46, 24.67], [2.73, 8.42, 26.23], [2.71, 5.85, 27.11], [0.9, 8.42, 28.1], [0.88, 5.85, 28.98], [2.75, 9.99, 30.62], [2.7, 6.85, 30.6], [0.91, 15.34, 6.75], [0.9, 12.26, 6.76], [2.73, 11.23, 8.32], [2.73, 13.8, 9.24], [0.91, 11.23, 10.19], [0.91, 13.8, 11.1], [2.73, 12.76, 12.66], [2.73, 14.82, 12.68], [0.91, 11.37, 15.7], [0.91, 13.43, 15.72], [2.73, 12.39, 17.28], [2.73, 14.97, 18.18], [0.91, 12.39, 19.15], [0.91, 14.97, 20.05], [2.73, 13.93, 21.61], [2.73, 10.85, 21.63], [0.91, 12.54, 24.65], [0.91, 14.6, 24.67], [2.73, 13.56, 26.23], [2.72, 10.98, 27.11], [0.91, 13.56, 28.09], [0.9, 10.98, 28.98], [2.77, 15.07, 30.54], [2.69, 12.06, 30.48], [0.91, 20.49, 6.75], [0.9, 17.41, 6.76], [2.73, 16.38, 8.32], [2.73, 18.95, 9.24], [0.91, 16.37, 10.19], [0.91, 18.94, 11.1], [2.73, 17.9, 12.66], [2.73, 19.97, 12.68], [0.91, 16.51, 15.7], [0.91, 18.58, 15.72], [2.73, 17.54, 17.28], [2.73, 20.11, 18.18], [0.91, 17.54, 19.15], [0.91, 20.11, 20.05], [2.73, 19.07, 21.61], [2.73, 15.99, 21.63], [0.91, 17.68, 24.65], [0.91, 19.74, 24.67], [2.73, 18.7, 26.23], [2.75, 16.14, 27.13], [0.92, 18.7, 28.1], [0.94, 16.13, 29.0], [2.71, 20.27, 30.58], [2.75, 17.14, 30.61], [1.51, 19.65, 50.83], [3.33, 18.64, 49.75], [3.33, 0.28, 49.18], [3.33, 18.67, 47.49], [1.51, 17.48, 46.94], [1.51, 19.82, 45.87], [1.51, 17.56, 44.52], [1.51, 19.85, 43.47], [3.33, 18.67, 42.91], [1.51, 19.86, 41.2], [3.32, 18.68, 40.64], [3.33, 0.39, 39.59], [3.32, 18.77, 38.24], [1.51, 17.68, 37.19], [1.51, 19.92, 36.63], [1.51, 17.73, 34.95], [1.51, 19.95, 34.39], [3.34, 18.91, 33.34], [3.33, 16.22, 50.83], [1.51, 15.21, 49.75], [1.51, 17.43, 49.18], [1.51, 15.24, 47.49], [3.33, 14.05, 46.94], [3.33, 16.39, 45.87], [3.33, 14.13, 44.52], [3.33, 16.42, 43.47], [1.51, 15.24, 42.91], [3.32, 16.43, 41.2], [1.51, 15.25, 40.64], [1.51, 17.54, 39.59], [1.51, 15.34, 38.24], [3.33, 14.26, 37.19], [3.32, 16.49, 36.63], [3.32, 14.31, 34.94], [3.32, 16.53, 34.38], [1.49, 15.51, 33.3], [1.51, 12.79, 50.83], [3.33, 11.78, 49.75], [3.33, 14.0, 49.18], [3.33, 11.81, 47.49], [1.51, 10.62, 46.94], [1.51, 12.97, 45.87], [1.51, 10.71, 44.52], [1.51, 13.0, 43.47], [3.33, 11.81, 42.91], [1.51, 13.0, 41.2], [3.32, 11.82, 40.64], [3.33, 14.11, 39.59], [3.33, 11.92, 38.24], [1.51, 10.82, 37.18], [1.51, 13.06, 36.62], [1.51, 10.87, 34.93], [1.51, 13.1, 34.39], [3.34, 12.08, 33.33], [3.33, 9.36, 50.83], [1.51, 8.36, 49.75], [1.51, 10.57, 49.18], [1.51, 8.38, 47.49], [3.33, 7.19, 46.94], [3.33, 9.54, 45.87], [3.33, 7.28, 44.52], [3.33, 9.57, 43.47], [1.51, 8.38, 42.91], [3.32, 9.57, 41.2], [1.51, 8.39, 40.64], [1.51, 10.68, 39.59], [1.51, 8.49, 38.24], [3.33, 7.4, 37.19], [3.33, 9.63, 36.63], [3.33, 7.45, 34.95], [3.32, 9.66, 34.38], [1.49, 8.62, 33.31], [1.51, 5.94, 50.83], [3.33, 4.93, 49.75], [3.33, 7.14, 49.18], [3.33, 4.95, 47.49], [1.51, 3.76, 46.94], [1.51, 6.11, 45.87], [1.51, 3.85, 44.52], [1.51, 6.14, 43.47], [3.33, 4.95, 42.91], [1.51, 6.15, 41.2], [3.32, 4.96, 40.64], [3.33, 7.25, 39.59], [3.33, 5.06, 38.24], [1.51, 3.97, 37.18], [1.51, 6.2, 36.63], [1.51, 4.01, 34.94], [1.51, 6.25, 34.39], [3.35, 5.22, 33.34], [3.33, 2.51, 50.83], [1.51, 1.5, 49.75], [1.51, 3.71, 49.18], [1.51, 1.53, 47.49], [3.33, 0.33, 46.94], [3.33, 2.68, 45.87], [3.33, 0.42, 44.52], [3.33, 2.71, 43.47], [1.51, 1.52, 42.91], [3.32, 2.72, 41.2], [1.51, 1.53, 40.64], [1.51, 3.82, 39.59], [1.51, 1.63, 38.24], [3.32, 0.54, 37.19], [3.33, 2.78, 36.63], [3.32, 0.59, 34.94], [3.32, 2.81, 34.38], [1.49, 1.78, 33.31]], "largest_force_eV_per_A": 0.06}, "run_times": ["structure search with the learned potential PET-MAD and D3 (204 atoms): 298 s on 16 vCPUs (Intel Xeon).", "r²SCAN+rVV10 potentials and edges of a bulk crystal in our DFT code, 2 runs (6 to 8 atoms): 8 to 11 s each on 16 vCPUs (AMD EPYC).", "HSE06 band edges of a bulk crystal in our DFT code, 2 runs (6 to 8 atoms): 9 s each on 16 vCPUs (AMD EPYC).", "r²SCAN+rVV10 relaxation of a slab in our DFT code, 3 runs (96 to 204 atoms): 87 to 1,144 s each on 16 vCPUs (AMD EPYC, Intel Xeon).", "r²SCAN+rVV10 single point of a slab in our DFT code, 3 runs (96 to 204 atoms): 54 to 352 s each on 16 vCPUs (AMD EPYC, Intel Xeon)."]}